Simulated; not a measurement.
{"formula": "CuMnRhSe4", "space_group": "Imma", "property": "orbital make-up of the electronic states", "method": {"name": "r²SCAN, with Löwdin's projections of the states", "program": "our DFT code", "known_error": "In our tests on 61 crystals, our DFT code and VASP agreed within 0.05 eV on a centre and 1 point on a share nine times in ten, but another choice of orbitals often changes a share by 10 to 60% of itself, and typically moves a centre by 0.1 eV, or by 0.3 for an early metal's d and 0.7 for a metal's p."}, "notes": ["Our DFT code projects the states on free atoms' orbitals, made orthogonal by Löwdin's method, and our own script averages over energy, so counts and shares are approximate.", "A shell's centre is the mean energy of the middle 80% of its filled states, over all its element's atoms, and its marks are the means around their 10% and 90% points. Its count includes its share of the bonds, so a formally empty shell has one too.", "Energies are from the Fermi level, and states are counted down to −12 eV, or −17 for Se 4p. A shell may have gaps between its marks, so its centre is a mean and needn't be a level. Weight in a distant band can pull a mark far out, and the centre too.", "Densities of states are of both spins, and are converged to about 5%, except beside narrow peaks and in dips. Those at the Fermi level are averaged over about 0.1 eV, so beside a steep edge they take in its tail.", "The rest of the states lies in shells that aren't named, such as most elements' outer s, or in no orbital, as between the atoms. Most metals' empty p shells aren't projected on, so their neighbours' counts and shares take in part of that weight.", "These states are calculated without spin–orbit coupling, which would split Se 4p.", "The remaining notes are on the crystal's structure and ground state.", "Without a U, r²SCAN can turn an insulating sulfide or selenide with moments into a metal, as r²SCAN did GaV₄S₈ in our tests, though most such metals had no gap in HSE06 either.", "r²SCAN can give a metal moments that are too large, or that the real one lacks, and can choose the wrong order."], "values": {"filled_shells": {"Cu 3d": {"electrons_per_atom": 9.7, "centre_eV": -2.48, "lower_mark_eV": -4.0, "upper_mark_eV": -1.3}, "Mn 3d": {"electrons_per_atom": 5.3, "centre_eV": -3.55, "lower_mark_eV": -5.0, "upper_mark_eV": -1.7}, "Rh 4d": {"electrons_per_atom": 8.0, "centre_eV": -2.67, "lower_mark_eV": -5.0, "upper_mark_eV": -0.9}, "Se 4p": {"electrons_per_atom": 4.5, "centre_eV": -3.57, "lower_mark_eV": -5.7, "upper_mark_eV": -0.9}}, "states_at_the_fermi_level_per_eV_per_atom": 0.36, "mean_states_per_eV_per_atom_in_ranges_from_the_fermi_level": {"−1.5 to 0 eV": 0.64, "−0.3 to 0 eV": 0.46, "0 to 0.3 eV": 0.27, "0 to 1.5 eV": 0.4}, "shares_at_the_fermi_level_percent": {"Se 4p": 63, "Cu 3d": 12, "Mn 3d": 11, "Rh 4d": 10, "the rest": 5}, "states_at_the_fermi_level_per_eV_per_atom_of_its_element": {"Cu 3d": 0.3, "Mn 3d": 0.28, "Rh 4d": 0.24, "Se 4p": 0.4}}, "structure": {"cell": {"a": 7.259, "b": 7.408, "c": 10.306}, "sites": [["Cu", "4e", 0, 0.25, 0.6266], ["Mn", "4c", 0.25, 0.25, 0.25], ["Rh", "4a", 0, 0, 0], ["Se", "8h", 0, 0.015, 0.2422], ["Se", "8i", 0.2305, 0.25, 0.0068]], "relaxed_in": "r²SCAN", "starting_structure": "a guess, made by putting other elements into another crystal's structure, and relaxing or resizing it with learned potentials"}, "ground_state": {"method": "r²SCAN", "program": "our DFT code", "energy_above_hull_meV_per_atom": 0, "magnetic_order": "ferromagnetic"}, "notes_on_the_results": {"notes": ["Within 1.5 eV of the Fermi level the density of states, per eV and atom and averaged over about 0.1 eV, is highest (1.27) at the lower end of that range. Within 1.5 eV of the Fermi level it is lowest (0.21) at +0.35 eV."]}, "run_times": {"this_property": ["Our DFT code, r²SCAN single point with density of states (14 atoms, 6×6×6 k-mesh, 11×11×11 k-mesh for the density of states, spin-polarised): 99 s on 16 vCPUs (AMD EPYC)."]}}